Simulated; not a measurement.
{"formula": "LiPdPtGa", "space_group": "I-4m2", "property": "Bader charges", "method": {"name": "r²SCAN, with Bader's analysis of the density", "program": "our DFT code", "known_error": "In our tests on over 100 crystals, our DFT code's and VASP's mean charges of an element differed by 0.01 e in the median, and by about 0.3 e at most, in perchlorates, where our DFT code's match a calculation with all the electrons."}, "notes": ["A Bader charge is not an oxidation state: in a salt it's usually smaller, and in an alloy it also counts how the atoms share the space.", "Our own script averages the atoms' charges, and gives any maximum of the density on a bond between two like atoms of a non-metal or metalloid to those atoms.", "Electrons between the atoms, as in an electride, count as an atom's unless the density has a maximum there.", "The values leave out spin–orbit coupling."], "structure": {"cell": {"a": 4.079, "c": 6.509}, "sites": [["Li", "2a", 0, 0, 0], ["Pd", "2c", 0, 0.5, 0.25], ["Pt", "2d", 0, 0.5, 0.75], ["Ga", "2b", 0, 0, 0.5]], "relaxed_in": "r²SCAN", "starting_structure": "a guess, made by putting other elements into another crystal's structure, and relaxing or resizing it with learned potentials"}, "values": {"mean_charges_e": {"Li": 0.85, "Pd": -0.48, "Pt": -1.04, "Ga": 0.67}, "mean_basin_volumes_Å3": {"Li": 2.9, "Pd": 17.9, "Pt": 21.8, "Ga": 11.6}}, "ground_state": {"method": "r²SCAN", "program": "our DFT code", "energy_above_hull_meV_per_atom": 0, "magnetic_order": "none"}, "run_times": {"this_property": ["Our DFT code, r²SCAN single point with Bader charges (4 atoms, 16×16×16 k-mesh): 50 s on 4 vCPUs (Intel Xeon)."]}}